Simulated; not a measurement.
{"formula": "CsLu2F7", "space_group": "Cmmm", "property": "relaxed structure and formation energy", "method": {"name": "r²SCAN", "program": "dft", "known_error": "On oxides and halides in our tests, it missed measured formation enthalpies by 0.07 eV per atom and volumes by 1% on average. Its competing phases and elements may have used any of our builds. Put on one zero, their energies agreed within 0.13 meV per atom in nine of ten, but about one magnetic run in fifty ended in another state."}, "notes": ["A learned potential took the relaxation's first steps, and DFT finished it. No distortion of lower symmetry was looked for, except any that an order of spins or orbitals brings, so the crystal may be unstable against one.", "The hull is built from a list of measured and predicted phases of these elements, in the same method. Most of those were relaxed by a learned potential and then loosely by DFT, which in a few left the potential's cell as it was.", "A label such as F1 counts that element's sites, in the structure's order.", "The formation energy is relative to bcc Cs, hcp Lu (ferromagnetic in r²SCAN, unlike the real metal; the moments lower that metal by about 25 meV per Lu atom) and F₂ molecules.", "Our list of phases has no other structure of this formula, so none was compared.", "r²SCAN puts Lu's filled 4f levels above fluorine's 2p band, so a fluoride's gap can be too narrow in r²SCAN. In our tests two Lu fluorides' gaps lay 1.2 to 1.3 eV under those with Y in place of Lu, against 0.2 to 0.3 in HSE06.", "The gap of a halide in r²SCAN is typically 25 to 35% too narrow, by our tests."], "values": {"formation_energy_eV_per_atom": -4.143, "energy_above_hull_meV_per_atom": 0, "cohesive_energy_eV_per_atom": 5.69, "band_gap_eV": 6.9, "gap_is_direct": false, "least_direct_gap_eV": 6.91, "density_g_per_cm3": 6.07, "volume_Å3_per_atom": 16.86, "magnetic_order": "none", "dimensions_of_bonding": 3, "is_polar": false, "nearest_neighbours_Å": {"Lu–F": 2.16, "Cs–F": 3.04}, "neighbours": {"Cs": "10 F (8 at 3.04 and 2 at 3.43 Å) [8 more F at 4.05 to 4.11 Å]", "Lu": "7 F at 2.16 to 2.23 Å [LuF₇ pentagonal bipyramid]", "F1": "2 Lu at 2.18 Å (180° apart)", "F2": "2 Lu at 2.16 Å (175° apart) and 1 Cs at 3.43 Å", "F3": "2 Lu at 2.19 and 2.23 Å (113° apart) and 2 Cs at 3.04 Å"}, "shortest_distances_of_other_pairs_Å": {"Lu–Lu": 3.68}, "lowest_mixture_of_other_formulas": [{"formula": "CsLu3F10", "space_group": "P6_3mc", "share_of_atoms": 0.84, "formation_energy_eV_per_atom": -4.224, "structure_is_by_analogy": true}, {"formula": "Cs2LuF5", "space_group": "C2/m", "share_of_atoms": 0.16, "formation_energy_eV_per_atom": -3.705, "structure_is_by_analogy": true}], "energy_above_that_mixture_meV_per_atom": -2}, "structure": {"cell": {"a": 6.869, "b": 11.384, "c": 4.311}, "sites": [["Cs", "2a", 0, 0, 0], ["Lu", "4j", 0, 0.3086, 0.5], ["F", "2c", 0.5, 0, 0.5], ["F", "4i", 0, 0.3011, 0], ["F", "8q", 0.1889, 0.1493, 0.5]], "relaxed_in": "r²SCAN", "before_relaxation": {"source": "a guess, made by putting other elements into another crystal's structure, and relaxing or resizing it with learned potentials", "space_group": "Cmmm", "cell": {"a": 6.851, "b": 11.398, "c": 4.3}, "sites": [["Cs", "2a", 0, 0, 0], ["Lu", "4j", 0, 0.3088, 0.5], ["F", "2c", 0.5, 0, 0.5], ["F", "4i", 0, 0.3, 0], ["F", "8q", 0.1888, 0.1493, 0.5]]}}, "notes_on_the_results": {"notes": ["Through its 7 F, Lu shares edges with 2 Lu, and corners with 3 Lu. That count leaves out Cs.", "The relaxed crystal is itself among the listed phases, one built by analogy with a form of CsEr₂F₇.", "No moments survive from a start with parallel spins.", "The band gap is indirect, from the zone-boundary point k = (0, 1, 0) to Γ. The least direct gap lies at Γ. Here k is in the reciprocal axes of the conventional cell."]}, "run_times": {"relaxation_and_ground_state": ["The learned potential PET-MAD, first guess at the structure, which DFT may not use (10 atoms): 12 s on 4 vCPUs (AMD EPYC).", "r²SCAN single point, 2 runs (10 atoms): 12 s (252 k-points) and 15 s (48 k-points, spin-polarised) on 4 vCPUs (Intel Xeon).", "r²SCAN relaxation (10 atoms, 48 k-points, 5 steps): 9 s on 4 vCPUs (Intel Xeon).", "r²SCAN single point with band energies, 2 runs (10 atoms, 48 k-points): 8 s (bands at 77 k-points) and 11 s (bands at 24 k-points) on 4 vCPUs.", "Together these used 4.5 vCPU-minutes."]}}